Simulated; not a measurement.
{"series": "O at the Σ19 (116)[1-10] symmetric tilt boundary of bcc metals", "what_changes": "the host", "about": "These values are gathered from the members' own records, and the series may have further members that aren't given here. A pair of members is compared in the methods that have both. The methods disagree on it if two put it in opposite orders, each by more than any stated margin, and it's otherwise too close to tell if one is within that margin. Signs are counted likewise. A percentage is null where the mean size is within the margin. Agreement between methods doesn't show that they're right.", "quantities": [{"quantity": "segregation energy, in eV: the guest's lowest form at the boundary less its lowest in the bulk, so negative where it's bound", "methods_and_checks": ["r²SCAN relaxations, from a learned potential's search, with the other methods as single points on those structures, scaled to their own lattices. They're at 0 K, with one guest in a small periodic cell. In our tests on 14 cases in metals, twice the area moved the lowest segregation energy by 0.04 eV on average (6% of the mean size, and at most 0.20 eV), and the change in the work of separation by 0.05 eV on average (5% of the mean size, and at most 0.39 eV). Harder searches on other potentials found a form over 0.05 eV lower, in the bulk or at the boundary, in none of 40 random cases, and on the faces in 1 of 40. This sort missed its lab check, of segregation energies in metals. Differences between guests' enthalpies in one metal were off by 0.43 eV, or 139% of their measured size. The median of three of our higher-energy boundaries stood for a polycrystal. Ours is the lowest site's energy at 0 K, while a measurement is made hot, and averages over many sites."], "members": [{"member": "Mo", "r²SCAN": -2.74, "PBEsol": -2.64, "RPBE": -2.53}, {"member": "W", "r²SCAN": -3.62, "PBEsol": -3.42, "RPBE": -3.33}], "agreement": {"margin": 0.05, "all methods": {"on_each_member's_sign": {"agree": 2, "disagree": 0}, "on_each_pair's_order": {"agree": 1, "disagree": 0}}, "PBEsol against r²SCAN": {"on_each_member's_sign": {"agree": 2, "disagree": 0}, "on_each_pair's_order": {"agree": 1, "disagree": 0}, "mean_difference": 0.15, "mean_absolute_difference_as_percent_of_the_mean_size": 4.7, "mean_absolute_difference_in_changes_between_members_as_percent_of_their_mean_size": 11.4}, "RPBE against r²SCAN": {"on_each_member's_sign": {"agree": 2, "disagree": 0}, "on_each_pair's_order": {"agree": 1, "disagree": 0}, "mean_difference": 0.25, "mean_absolute_difference_as_percent_of_the_mean_size": 7.9, "mean_absolute_difference_in_changes_between_members_as_percent_of_their_mean_size": 9.1}}}, {"quantity": "change in the ideal work of separation, in eV for each guest, when the boundary is parted into two free faces, with the guest in its lowest form on or just under either face", "methods_and_checks": ["r²SCAN relaxations, from a learned potential's search, with the other methods as single points on those structures, scaled to their own lattices. They're at 0 K, with one guest in a small periodic cell. In our tests on 14 cases in metals, twice the area moved the lowest segregation energy by 0.04 eV on average (6% of the mean size, and at most 0.20 eV), and the change in the work of separation by 0.05 eV on average (5% of the mean size, and at most 0.39 eV). Harder searches on other potentials found a form over 0.05 eV lower, in the bulk or at the boundary, in none of 40 random cases, and on the faces in 1 of 40. This sort passed its lab check, of the sign of a guest's effect on cohesion in metals. Most of those measurements are loose, and the size of the change is unchecked."], "members": [{"member": "Mo", "r²SCAN": -1.51, "PBEsol": -1.45, "RPBE": -1.52}, {"member": "W", "note": "In r²SCAN, on the faces, the cell without the guest is magnetic, which may be an artefact.", "r²SCAN": -1.67, "PBEsol": -1.69, "RPBE": -1.88}], "agreement": {"margin": 0.05, "all methods": {"on_each_member's_sign": {"agree": 2, "disagree": 0}, "on_each_pair's_order": {"agree": 1, "disagree": 0}}, "PBEsol against r²SCAN": {"on_each_member's_sign": {"agree": 2, "disagree": 0}, "on_each_pair's_order": {"agree": 1, "disagree": 0}, "mean_difference": 0.02, "mean_absolute_difference_as_percent_of_the_mean_size": 2.5, "mean_absolute_difference_in_changes_between_members_as_percent_of_their_mean_size": 50.0}, "RPBE against r²SCAN": {"on_each_member's_sign": {"agree": 2, "disagree": 0}, "on_each_pair's_order": {"agree": 1, "disagree": 0}, "mean_difference": -0.11, "mean_absolute_difference_as_percent_of_the_mean_size": 6.9, "mean_absolute_difference_in_changes_between_members_as_percent_of_their_mean_size": 125.0}}}]}